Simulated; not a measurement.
{"formula": "Fr3MnH6", "space_group": "Fm-3m", "property": "magnetic ground state among collinear orders", "method": {"name": "r²SCAN", "program": "dft", "known_error": "On metals of V to Ni other than oxides and halides in our tests, it told rightly whether a magnet has a net moment or is an antiferromagnet in 82 of 96, made strong magnets' net moments 14% too large on average, and gave moments to 13 of 22 that have no magnetic order."}, "notes": ["The moments are spins alone, and a site's is that within a sphere whose radius is about 0.4 of its atom's shortest bond.", "The values with spin–orbit coupling rest on a further run, with no atom moved and the spins started along c. All the others leave it out.", "The polarisation is averaged over about 0.1 eV.", "Moments that are too large can reverse the polarisation's sign, as they do in iron.", "Nearly all the compounds of Fr from which the hull is built are copies of like elements' compounds, so a missing competing phase is likelier than usual.", "In our tests r²SCAN made most magnetic metals' net moments too large, a few by over half. A weak moment can be several times too large, and even a large one may not be real."], "caution": "Some of these results are doubtful; see the notes after them.", "structure": {"cell": {"a": 9.469}, "sites": [["Fr", "4a", 0, 0, 0], ["Fr", "8c", 0.25, 0.25, 0.25], ["Mn", "4b", 0.5, 0.5, 0.5], ["H", "24e", 0.3139, 0, 0]], "relaxed_in": "r²SCAN", "starting_structure": "a guess, made by putting other elements into another crystal's structure, with its cell estimated from like compounds, by learned potentials and a fit to DFT's volumes"}, "values": {"magnetic_order": "ferromagnetic", "kind_of_order_is_decided_in_this_method": true, "net_moment_μB_per_formula_unit": 4.0, "magnetisation_T": 0.22, "site_moments_μB": {"Mn": 3.0}, "spin_polarisation_at_fermi_level_percent": 92, "with_spin_orbit": {"sizes_of_spin_moments_μB": {"Mn": 3.0}, "net_spin_moment_μB_per_formula_unit": 3.99}, "without_it_on_the_same_k_points": {"sizes_of_spin_moments_μB": {"Mn": 3.0}, "net_spin_moment_μB_per_formula_unit": 4.0}, "list_of_orders": [{"order": "parallel spins", "energy_meV_per_magnetic_atom": 0}, {"order": "spins opposed in 2/3 of the Mn–Mn pairs at 6.70 Å", "energy_meV_per_magnetic_atom": 6.2}, {"order": "spins opposed in half of the Mn–Mn pairs at 6.70 Å", "energy_meV_per_magnetic_atom": 129}]}, "ground_state": {"method": "r²SCAN", "program": "dft", "energy_above_hull_meV_per_atom": 46}, "notes_on_the_results": {"notes": ["By their coarse meshes of k-points, the list's energies can be several meV off.", "This is the lowest state found from ten collinear starts. The list's distances and energies, per Mn, are from rougher runs with fewer k-points, on one structure close to the final one.", "The minority spin has a gap of 3.41 eV, with the Fermi level within 0.05 eV of its upper edge."]}}